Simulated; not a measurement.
{"formula": "La3(SeO3)4F", "space_group": "P6_3mc", "property": "lattice thermal conductivity", "of": {"temperature_K": 300}, "method": {"name": "harmonic phonons by finite displacements in r²SCAN", "program": "Our DFT code for the forces and phonopy 4.13 for the interpolation, with our own scripts for the force constants and sums", "known_error": "In our tests of r²SCAN, 11 of 136 crystals with a measured structure had an imaginary mode, and in 7 crystals whose lowest mode was at 20i to 73i cm⁻¹, VASP's lay within 9 cm⁻¹ of it."}, "notes": ["The remaining notes are on the crystal's structure and ground state.", "The gap in r²SCAN is typically 20 to 30% too narrow, by our tests."], "values": {"conductivity_W_per_m_K": null}, "structure": {"cell": {"a": 10.752, "c": 7.313}, "sites": [["La", "6c", 0.4638, 0.5362, 0], ["Se", "2b", "1/3", "2/3", 0.4265], ["Se", "6c", 0.1567, 0.8433, 0.7675], ["O", "6c", 0.1818, 0.8182, 0.9912], ["O", "6c", 0.4157, 0.5843, 0.3222], ["O", "12d", 0.0841, 0.414, 0.6974], ["F", "2b", "1/3", "2/3", 0.9572]], "relaxed_in": "r²SCAN", "starting_structure": "a guess, made by putting other elements into another crystal's structure, and relaxing or resizing it with learned potentials"}, "ground_state": {"method": "r²SCAN", "program": "our DFT code", "energy_above_hull_meV_per_atom": 0, "magnetic_order": "none"}, "notes_on_the_results": {"notes": ["No conductivity was calculated, since the Boltzmann equation needs every phonon to be real.", "There are imaginary modes at 2 of the 4 wavevectors that were calculated. The lowest calculated mode is 14i cm⁻¹ at Γ. It has 39% of its kinetic energy on La, 37% on Se and 24% on O, and moves the atoms mostly perpendicular to c. So the crystal would probably distort at 0 K, unless zero-point motion prevents it. Heat can make such a structure stable, which harmonic phonons can't show."]}, "run_times": {"this_property": ["Our DFT code, r²SCAN single point (40 atoms, 48 k-points): 81 s on 4 vCPUs (AMD EPYC).", "Our DFT code, r²SCAN single point, 105 runs: from 34 s (40 atoms, 48 k-points) to 1.8 min (80 atoms, 24 k-points) on 16 vCPUs (AMD EPYC), summing to 2.1 h.", "Our DFT code, r²SCAN DFPT permittivity and Born charges with their ground state (40 atoms, 36 k-points, further k-points of its own for the field's response): 36 s on 16 vCPUs (AMD EPYC).", "phonopy, phonon spectrum and thermal properties from given force constants (40 atoms): 8 s on 4 vCPUs (AMD EPYC).", "phonopy, phonon density of states from given force constants (40 atoms): 3 s on 4 vCPUs (AMD EPYC).", "Together these used 33 vCPU-hours."]}}